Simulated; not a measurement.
{"series": "The 180° wall on (110), with the tetragonal pattern reversed and the polar layers in register, moving so that the threefold oxygens pass through the cations' plane, into the next tetrahedron along c, with Y in place of a cation, with a charge of −1, at (0, 0, 0) of the non-polar parent's cell, in a supercell of 216 sites", "what_changes": "the crystal", "about": "These values are gathered from the members' own records, and the series may have further members that aren't given here. A pair of members is compared in the methods that have both. The methods disagree on it if two put it in opposite orders, each by more than any stated margin, and it's otherwise too close to tell if one is within that margin. Signs are counted likewise. A percentage is null where the mean size is within the margin. Agreement between methods doesn't show that they're right.", "quantities": [{"quantity": "the defect's binding energy to the wall, in eV", "methods_and_checks": ["Plane-wave PAW DFT at 0 K in the DFT code. The structures are r²SCAN+rVV10's, and the other methods are single points on those, scaled to their own lattices. No measured binding energy was found. In cells of 1.5 to 2.25 times the area, those of 54 cases in wurtzites changed on average by 7% of their mean size (one more took another form), three in PbTiO₃ by 27% and nine in HfO₂ by 23%."], "members": [{"member": "HfO₂", "note": "The clean barrier in this cell is 20% above that of the same wall in its narrowest cell, for equal areas.", "r²SCAN+rVV10": 0.049, "r²SCAN": 0.05, "PBEsol": 0.044, "LDA": 0.043, "HSE06": 0.049}, {"member": "Hf₀.₅Zr₀.₅O₂ (ordered, in planes that alternate along c)", "note": "The clean barrier in this cell is 20% above that of the same wall in its narrowest cell, for equal areas.", "r²SCAN+rVV10": 0.044, "r²SCAN": 0.044, "PBEsol": 0.039, "LDA": 0.039, "HSE06": 0.043}], "agreement": {"margin": 0.02, "all methods": {"on_each_member's_sign": {"agree": 2, "disagree": 0}, "on_each_pair's_order": {"agree": 0, "disagree": 0, "too_close_to_tell": 1}}, "r²SCAN against r²SCAN+rVV10": {"on_each_member's_sign": {"agree": 2, "disagree": 0}, "on_each_pair's_order": {"agree": 0, "disagree": 0, "too_close_to_tell": 1}, "mean_difference": 0.0005, "mean_absolute_difference_as_percent_of_the_mean_size": 1.1, "mean_absolute_difference_in_changes_between_members_as_percent_of_their_mean_size": null}, "PBEsol against r²SCAN+rVV10": {"on_each_member's_sign": {"agree": 2, "disagree": 0}, "on_each_pair's_order": {"agree": 0, "disagree": 0, "too_close_to_tell": 1}, "mean_difference": -0.005, "mean_absolute_difference_as_percent_of_the_mean_size": 10.8, "mean_absolute_difference_in_changes_between_members_as_percent_of_their_mean_size": null}, "LDA against r²SCAN+rVV10": {"on_each_member's_sign": {"agree": 2, "disagree": 0}, "on_each_pair's_order": {"agree": 0, "disagree": 0, "too_close_to_tell": 1}, "mean_difference": -0.0055, "mean_absolute_difference_as_percent_of_the_mean_size": 11.8, "mean_absolute_difference_in_changes_between_members_as_percent_of_their_mean_size": null}, "HSE06 against r²SCAN+rVV10": {"on_each_member's_sign": {"agree": 2, "disagree": 0}, "on_each_pair's_order": {"agree": 0, "disagree": 0, "too_close_to_tell": 1}, "mean_difference": -0.0005, "mean_absolute_difference_as_percent_of_the_mean_size": 1.1, "mean_absolute_difference_in_changes_between_members_as_percent_of_their_mean_size": null}}}, {"quantity": "the highest climb to pass the defect, in the harder direction, less the clean wall's barrier, in eV", "methods_and_checks": ["Plane-wave PAW DFT at 0 K in the DFT code. The structures are r²SCAN+rVV10's, and the other methods are single points on those, scaled to their own lattices. These barriers are for a periodic cell, and none has been checked against a measurement. In AlN eight defects' effects on one changed by 100% of their mean size, on average, in a cell of twice the area."], "members": [{"member": "HfO₂", "note": "The clean barrier in this cell is 20% above that of the same wall in its narrowest cell, for equal areas.", "r²SCAN+rVV10": 0.104, "r²SCAN": 0.124, "PBEsol": 0.103, "LDA": 0.088, "HSE06": 0.13}, {"member": "Hf₀.₅Zr₀.₅O₂ (ordered, in planes that alternate along c)", "note": "The clean barrier in this cell is 20% above that of the same wall in its narrowest cell, for equal areas.", "r²SCAN+rVV10": 0.101, "r²SCAN": 0.119, "PBEsol": 0.097, "LDA": 0.081, "HSE06": 0.125}], "agreement": {"margin": 0.02, "all methods": {"on_each_member's_sign": {"agree": 2, "disagree": 0}, "on_each_pair's_order": {"agree": 0, "disagree": 0, "too_close_to_tell": 1}}, "r²SCAN against r²SCAN+rVV10": {"on_each_member's_sign": {"agree": 2, "disagree": 0}, "on_each_pair's_order": {"agree": 0, "disagree": 0, "too_close_to_tell": 1}, "mean_difference": 0.019, "mean_absolute_difference_as_percent_of_the_mean_size": 18.5, "mean_absolute_difference_in_changes_between_members_as_percent_of_their_mean_size": null}, "PBEsol against r²SCAN+rVV10": {"on_each_member's_sign": {"agree": 2, "disagree": 0}, "on_each_pair's_order": {"agree": 0, "disagree": 0, "too_close_to_tell": 1}, "mean_difference": -0.0025, "mean_absolute_difference_as_percent_of_the_mean_size": 2.4, "mean_absolute_difference_in_changes_between_members_as_percent_of_their_mean_size": null}, "LDA against r²SCAN+rVV10": {"on_each_member's_sign": {"agree": 2, "disagree": 0}, "on_each_pair's_order": {"agree": 0, "disagree": 0, "too_close_to_tell": 1}, "mean_difference": -0.018, "mean_absolute_difference_as_percent_of_the_mean_size": 17.6, "mean_absolute_difference_in_changes_between_members_as_percent_of_their_mean_size": null}, "HSE06 against r²SCAN+rVV10": {"on_each_member's_sign": {"agree": 2, "disagree": 0}, "on_each_pair's_order": {"agree": 0, "disagree": 0, "too_close_to_tell": 1}, "mean_difference": 0.025, "mean_absolute_difference_as_percent_of_the_mean_size": 24.4, "mean_absolute_difference_in_changes_between_members_as_percent_of_their_mean_size": null}}}]}